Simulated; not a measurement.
{"material": "Pnma Ca₂Si(001) on P2₁ AsS₂(100)", "family": "junctions of semiconductors and insulators", "design": {"substrate": "AsS2", "film": "Ca2Si", "fit": 1}, "method": "One abrupt interface between two stoichiometric slabs in vacuum, at 0 K, with the film strained to the substrate. Indices are on the axes of each space group's standard setting. Each crystal was relaxed beforehand in r²SCAN+rVV10 in VASP. The learned potential PET-MAD ranked its faces and endings, and with D3 chose the arrangement, and but for magnetic metals and some other magnets set the film's thinning and inner displacements and each slab's far face, which DFT holds as they are. r²SCAN+rVV10 in our DFT code (PAW, 480 eV, dipole correction) relaxed up to 6 Å on each side of the interface, and the same atoms of each slab alone, for up to three pairs of endings. The values are those of the pair with the highest work of separation less the cost of its two cuts, which is the potential's less what the bare slabs gain in DFT. Band edges are those of the unstrained bulk crystals in HSE06, plus any spin–orbit shift from r²SCAN in VASP, lined up by the atoms' potentials in each slab's middle, and followed to the interface along any field there.", "check_against_measurements": {"summary": "The valence offsets were compared with published measurements on 103 pairs, whatever face was measured, and the conduction offsets on 40, many of them derived from measured gaps. They were 0.91 and 0.93 eV off (root mean square). Half of the valence offsets were within 0.38 eV, but 19 missed by over 1 eV, and the worst by 3.9 eV. Sorted afterwards, those with a face that is said to be made neutral by a partly filled plane, or with a warning of a field, did no better than predicting no change, and those with a gap of over 6 eV were about 1.2 eV off. The work and the dipole are unchecked. About a fifth of the library was added after this comparison: most of its magnets, ordered alloys and semimetals, every crystal of over 24 atoms, and those with Pr, Nd or a noble gas.", "properties": {"valence offset": {"bar": "missed, with a mean error in a change of 0.92 eV, against a bar of 0.35 and 1.76 for predicting no change", "least_change_taken_as_resolved": "0.95 eV"}, "conduction offset": {"bar": "missed, with a mean error in a change of 0.70 eV, against a bar of 0.35 and 1.42 for predicting no change", "least_change_taken_as_resolved": "0.95 eV"}}}, "warnings": ["Nothing tests how far the two crystals would react in time, or whether this interface could be grown. Other faces, endings or oxygen contents can give very different values."], "caution": "Some of these results are doubtful; see the notes after them.", "substrate": {"formula": "AsS2", "space_group": "P2_1", "lattice_lengths_A": [7.142, 9.996, 7.942], "face": "(100)", "cells_in_the_ending": 1, "outer_planes_before_relaxing": "As, S₂ at 1.5 Å, S₂ at 1.9 Å, AsS₂ at 2.3 Å", "on_the_relaxed_bare_face": "each element's outermost atom lies at a depth of 0.0 Å for As and 0.8 Å for S", "hse06_gap_eV": 2.05, "r2scan_rvv10_gap_without_spin_orbit_coupling_eV": 1.44, "spin_orbit_coupling_included": true, "bare_ionisation_energy_eV": 5.92, "bare_electron_affinity_eV": 3.87}, "film": {"formula": "Ca2Si", "space_group": "Pnma", "lattice_lengths_A": [7.59, 4.809, 8.998], "face": "(001)", "cells_in_the_ending": 1, "outer_planes_before_relaxing": "Ca, CaSi at 0.8 Å, CaSi at 2.4 Å", "on_the_relaxed_bare_face": "each element's outermost atom lies at a depth of 0.0 Å for Ca and 0.6 Å for Si", "note": "The lattice lengths are the unstrained crystal's, and the bare levels the strained film's.", "hse06_gap_eV": 0.68, "r2scan_rvv10_gap_without_spin_orbit_coupling_eV": 0.5, "spin_orbit_coupling_included": false, "bare_ionisation_energy_eV": 2.95, "bare_electron_affinity_eV": 2.28}, "fit": "2 cells of Ca₂Si(001) on 1 of AsS₂(100), with [100] along [001], in 79.4 Å² and 156 atoms; the film is strained by +4.6% and +3.9% in the plane and −2.6% along its normal", "values": {"valence_offset_eV": 1.14, "conduction_offset_eV": -0.24, "work_of_separation_J_per_m2": 1.6, "shortest_distance_across_A": 2.19, "interface_dipole_eV": -1.82, "alignment": "straddling (type I), with the lower conduction edge in Ca₂Si and the higher valence edge in Ca₂Si"}, "standard_errors": {}, "definitions": {"valence_offset_eV": "The film's valence edge less the substrate's.", "conduction_offset_eV": "The film's conduction edge less the substrate's.", "work_of_separation_J_per_m2": "The energy to part the interface into two relaxed slabs, with the film still strained.", "shortest_distance_across_A": "The shortest distance between an atom of the substrate and one of the film.", "interface_dipole_eV": "How far joining raises the film's levels against the substrate's, from where a common vacuum level puts them."}, "search": ["the learned potential PET-MAD, with D3's dispersion, relaxed 32 placings, and has a work of separation of 1.73 J/m² for this one", "AsS₂ ends, before relaxing and in one cell of its face, in As, S₂ at 1.5 Å, S₂ at 1.9 Å, AsS₂ at 2.3 Å", "Ca₂Si ends, before relaxing and in one cell of its face, in Ca, CaSi at 0.8 Å, CaSi at 2.4 Å"], "other_endings": [], "bonding": "shortest distance across 2.19 Å (Si–S, the film's atom first); contacts within 1.17 times their covalent radii and 0.7 Å of both atoms' shortest: Si–S 1.3 per nm² at 2.19 Å, Si–As 1.3 per nm² at 2.33 Å, Ca–S 13.9 per nm² at 2.66–3.19 Å, Ca–As 5.0 per nm² at 2.96–3.40 Å", "structure": {"cell_A": [[7.942, 0.0, 0.0], [0.0, 9.996, 0.0], [0.0, 0.0, 64.0]], "symbols": "As S S S S S As S As S S As As S S As S As S S S S S As As S S S S S As S As S S As As S S As S As S S S S S As As S S S S S As S As S S As As S S As S As S S S S S As As S S S S S As S As S S As As S S As S As S S S S S As Ca Si Ca Ca Si Ca Ca Si Ca Ca Si Ca Ca Si Ca Ca Si Ca Ca Si Ca Ca Si Ca Ca Si Ca Ca Si Ca Ca Si Ca Ca Si Ca Ca Si Ca Ca Si Ca Ca Si Ca Ca Si Ca Ca Si Ca Ca Si Ca Ca Si Ca Ca Si Ca", "substrate_atoms": 96, "positions_from_the_learned_potential_A": [[3.02, 2.95, 7.48], [4.97, 2.15, 8.45], [1.28, 2.42, 8.91], [3.28, 5.03, 8.29], [6.81, 5.02, 8.64], [4.74, 0.19, 8.95], [6.96, 7.23, 9.13], [1.32, 0.41, 9.25], [4.92, 4.83, 9.94], [5.08, 7.08, 10.39], [0.79, 7.19, 10.59], [3.14, 0.03, 10.65], [0.93, 5.04, 11.19], [3.22, 2.14, 11.41], [6.78, 2.11, 11.41], [7.02, 9.88, 11.76], [2.78, 5.27, 12.55], [4.99, 2.12, 12.89], [7.2, 4.97, 12.82], [5.2, 9.89, 13.17], [0.87, 9.88, 13.18], [2.76, 7.08, 13.49], [7.15, 6.78, 13.73], [0.97, 2.05, 13.77], [1.08, 7.04, 15.1], [2.84, 1.79, 15.14], [7.23, 2.08, 15.37], [1.18, 4.88, 15.68], [4.8, 4.89, 15.69], [2.79, 9.94, 16.0], [5.02, 7.11, 16.03], [7.18, 0.23, 16.23], [2.98, 4.86, 17.12], [3.21, 7.08, 17.51], [6.79, 7.11, 17.52], [1.08, 9.95, 17.61], [6.91, 4.95, 18.1], [1.2, 2.11, 18.2], [4.78, 2.08, 18.21], [5.02, 9.86, 18.6], [0.81, 5.23, 19.49], [2.98, 2.12, 19.69], [5.21, 4.94, 19.72], [3.2, 9.89, 20.03], [6.82, 9.88, 20.04], [0.76, 7.08, 20.35], [5.16, 6.78, 20.58], [6.92, 2.05, 20.62], [7.02, 7.04, 21.95], [0.84, 1.79, 21.99], [5.23, 2.08, 22.23], [7.12, 4.88, 22.54], [2.8, 4.89, 22.54], [0.79, 9.94, 22.86], [3.02, 7.11, 22.88], [5.18, 0.23, 23.08], [0.98, 4.86, 23.97], [1.22, 7.08, 24.36], [4.79, 7.11, 24.37], [7.03, 9.95, 24.47], [4.91, 4.95, 24.96], [7.15, 2.11, 25.06], [2.78, 2.08, 25.07], [3.02, 9.86, 25.46], [6.76, 5.23, 26.35], [0.98, 2.12, 26.55], [3.21, 4.94, 26.57], [1.2, 9.89, 26.89], [4.82, 9.88, 26.89], [6.71, 7.08, 27.2], [3.16, 6.78, 27.44], [4.92, 2.05, 27.48], [5.02, 7.04, 28.81], [6.78, 1.79, 28.85], [3.23, 2.08, 29.09], [5.16, 4.91, 29.43], [0.89, 4.87, 29.61], [6.66, 9.98, 29.78], [1.08, 7.11, 29.9], [3.13, 0.25, 29.99], [6.93, 4.88, 30.87], [7.23, 7.07, 31.37], [2.83, 7.24, 31.36], [4.96, 0.11, 31.35], [2.95, 5.31, 32.5], [4.89, 2.36, 31.67], [0.12, 1.51, 32.48], [1.94, 1.69, 33.82], [4.75, 5.96, 33.69], [6.32, 2.66, 33.33], [0.4, 6.62, 34.89], [5.39, 1.4, 34.97], [1.6, 3.44, 35.19], [4.26, 7.75, 34.66], [0.16, 8.62, 34.21], [1.39, 9.95, 35.68], [6.07, 6.31, 56.52], [4.39, 3.81, 55.95], [1.41, 3.81, 56.02], [3.47, 6.31, 54.55], [0.44, 6.31, 54.51], [6.27, 3.8, 53.69], [2.33, 3.81, 52.4], [4.49, 6.32, 51.74], [7.6, 6.31, 51.57], [5.21, 3.82, 50.2], [0.37, 3.81, 50.03], [2.59, 6.32, 49.35], [6.56, 6.32, 48.05], [4.34, 3.81, 47.36], [1.24, 3.82, 47.19], [3.63, 6.31, 45.82], [0.52, 6.32, 45.65], [6.25, 3.8, 44.97], [2.28, 3.81, 43.66], [4.49, 6.32, 42.98], [7.6, 6.31, 42.81], [5.21, 3.82, 41.44], [0.37, 3.81, 41.27], [2.57, 6.25, 40.55], [5.97, 6.43, 39.03], [4.25, 3.95, 38.6], [1.2, 3.86, 38.39], [2.97, 5.81, 35.98], [0.12, 6.39, 37.06], [6.64, 3.71, 36.1], [6.07, 1.31, 56.52], [4.39, 8.81, 55.95], [1.41, 8.8, 56.02], [3.47, 1.31, 54.55], [0.44, 1.31, 54.51], [6.27, 8.8, 53.69], [2.33, 8.81, 52.4], [4.49, 1.32, 51.74], [7.6, 1.31, 51.57], [5.21, 8.82, 50.2], [0.37, 8.81, 50.03], [2.59, 1.33, 49.35], [6.56, 1.32, 48.05], [4.34, 8.81, 47.36], [1.24, 8.82, 47.19], [3.63, 1.31, 45.82], [0.52, 1.32, 45.65], [6.25, 8.8, 44.97], [2.28, 8.81, 43.66], [4.49, 1.32, 42.98], [7.6, 1.31, 42.81], [5.21, 8.82, 41.44], [0.37, 8.81, 41.27], [2.54, 1.25, 40.48], [6.3, 1.28, 39.38], [4.3, 9.06, 38.71], [1.36, 8.72, 38.45], [3.46, 1.65, 36.88], [0.33, 1.19, 37.38], [6.22, 8.96, 36.22]], "relaxed_positions_A": [[3.02, 2.95, 7.48], [4.97, 2.15, 8.45], [1.28, 2.42, 8.91], [3.28, 5.03, 8.29], [6.81, 5.02, 8.64], [4.74, 0.19, 8.95], [6.96, 7.23, 9.13], [1.32, 0.41, 9.25], [4.92, 4.83, 9.94], [5.08, 7.08, 10.39], [0.79, 7.19, 10.59], [3.14, 0.03, 10.65], [0.93, 5.04, 11.19], [3.22, 2.14, 11.41], [6.78, 2.11, 11.41], [7.02, 9.88, 11.76], [2.78, 5.27, 12.55], [4.99, 2.12, 12.89], [7.2, 4.97, 12.82], [5.2, 9.89, 13.17], [0.87, 9.88, 13.18], [2.76, 7.08, 13.49], [7.15, 6.78, 13.73], [0.97, 2.05, 13.77], [1.08, 7.04, 15.1], [2.84, 1.79, 15.14], [7.23, 2.08, 15.37], [1.18, 4.88, 15.68], [4.8, 4.89, 15.69], [2.79, 9.94, 16.0], [5.02, 7.11, 16.03], [7.18, 0.23, 16.23], [2.98, 4.86, 17.12], [3.21, 7.08, 17.51], [6.79, 7.11, 17.52], [1.08, 9.95, 17.61], [6.91, 4.95, 18.1], [1.2, 2.11, 18.2], [4.78, 2.08, 18.21], [5.02, 9.86, 18.6], [0.81, 5.23, 19.49], [2.98, 2.12, 19.69], [5.21, 4.94, 19.72], [3.2, 9.89, 20.03], [6.82, 9.88, 20.04], [0.76, 7.08, 20.35], [5.16, 6.78, 20.58], [6.92, 2.05, 20.62], [7.02, 7.04, 21.95], [0.84, 1.79, 21.99], [5.23, 2.08, 22.23], [7.12, 4.88, 22.54], [2.8, 4.89, 22.54], [0.79, 9.94, 22.86], [3.02, 7.11, 22.88], [5.18, 0.23, 23.08], [0.98, 4.86, 23.97], [1.22, 7.08, 24.36], [4.79, 7.11, 24.37], [7.03, 9.95, 24.47], [4.91, 4.95, 24.96], [7.15, 2.11, 25.06], [2.78, 2.08, 25.07], [3.02, 9.86, 25.46], [6.76, 5.23, 26.35], [0.98, 2.12, 26.55], [3.21, 4.94, 26.57], [1.2, 9.89, 26.89], [4.82, 9.88, 26.89], [6.71, 7.08, 27.2], [3.16, 6.78, 27.44], [4.92, 2.05, 27.48], [5.02, 7.04, 28.81], [6.78, 1.79, 28.85], [3.23, 2.08, 29.09], [5.13, 4.91, 29.43], [0.89, 4.91, 29.56], [6.68, 9.95, 29.75], [1.11, 7.15, 29.9], [3.15, 0.22, 29.96], [6.94, 4.91, 30.84], [7.19, 7.09, 31.32], [2.84, 7.27, 31.39], [4.98, 0.09, 31.34], [2.9, 5.32, 32.53], [4.93, 2.32, 31.65], [0.18, 1.47, 32.46], [1.97, 1.77, 33.83], [4.7, 5.88, 33.76], [6.4, 2.62, 33.3], [0.35, 6.6, 34.89], [5.47, 1.43, 35.01], [1.45, 3.44, 35.22], [4.23, 7.7, 34.76], [0.16, 8.62, 34.14], [1.38, 9.91, 35.68], [6.07, 6.33, 56.49], [4.4, 3.83, 55.93], [1.41, 3.82, 56.0], [3.47, 6.32, 54.53], [0.44, 6.32, 54.48], [6.27, 3.82, 53.67], [2.34, 3.83, 52.37], [4.5, 6.34, 51.72], [7.6, 6.32, 51.55], [5.21, 3.84, 50.18], [0.38, 3.82, 50.01], [2.59, 6.34, 49.33], [6.56, 6.33, 48.03], [4.35, 3.82, 47.34], [1.24, 3.84, 47.17], [3.63, 6.32, 45.8], [0.53, 6.33, 45.63], [6.25, 3.82, 44.94], [2.28, 3.83, 43.64], [4.5, 6.34, 42.96], [7.6, 6.32, 42.79], [5.21, 3.84, 41.42], [0.38, 3.82, 41.25], [2.56, 6.22, 40.56], [6.0, 6.45, 39.11], [4.22, 4.02, 38.53], [1.15, 3.83, 38.36], [2.95, 5.75, 36.03], [0.12, 6.39, 37.05], [6.54, 3.85, 36.03], [6.07, 1.33, 56.49], [4.4, 8.82, 55.93], [1.41, 8.82, 56.0], [3.47, 1.33, 54.53], [0.44, 1.32, 54.48], [6.27, 8.82, 53.67], [2.34, 8.83, 52.37], [4.5, 1.34, 51.72], [7.6, 1.33, 51.55], [5.21, 8.83, 50.18], [0.38, 8.82, 50.01], [2.59, 1.34, 49.33], [6.56, 1.34, 48.03], [4.35, 8.82, 47.34], [1.24, 8.83, 47.17], [3.63, 1.33, 45.8], [0.53, 1.34, 45.63], [6.25, 8.82, 44.94], [2.28, 8.82, 43.64], [4.5, 1.34, 42.96], [7.6, 1.33, 42.79], [5.21, 8.83, 41.42], [0.38, 8.82, 41.25], [2.55, 1.3, 40.48], [6.35, 1.32, 39.37], [4.34, 9.13, 38.66], [1.37, 8.73, 38.46], [3.49, 1.63, 36.87], [0.33, 1.21, 37.31], [6.26, 8.93, 36.17]], "largest_force_eV_per_A": 0.033}, "notes_on_the_results": {"warnings": ["The joined cell has next to no gap in r²SCAN, so the offsets depend on how the states there are filled.", "The joined cell has rearranged, moving an atom of S in AsS₂ by 4.1 Å and an atom of Ca in Ca₂Si by 1.3 Å, and another search could end elsewhere.", "The crystals have begun to react or mix, and the values include that. These atoms have lost at least half of their shortest bonds to their own crystal, and are bonded to the other: 2 S of AsS₂ (from As to Ca) and 1 As of AsS₂ (from S to Si)."]}, "run_times": ["structure search with the learned potential PET-MAD and D3 (156 atoms): 519 s on 16 vCPUs (AMD EPYC).", "r²SCAN+rVV10 potentials and edges of a bulk crystal in our DFT code, 2 runs (12 to 24 atoms): 7 to 21 s each on 16 vCPUs (AMD EPYC, Intel Xeon).", "HSE06 band edges of a bulk crystal in our DFT code, 2 runs (12 to 24 atoms): 19 to 20 s each on 16 vCPUs (AMD EPYC, Intel Xeon).", "r²SCAN+rVV10 relaxation of a slab in our DFT code, 3 runs (60 to 156 atoms): 48 to 615 s each on 16 vCPUs (AMD EPYC).", "r²SCAN+rVV10 single point of a slab in our DFT code, 3 runs (60 to 156 atoms): 32 to 342 s each on 16 vCPUs (AMD EPYC)."]}